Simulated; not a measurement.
{"formula": "RaAgF4", "space_group": "I4/mcm", "property": "effective masses", "method": {"name": "r²SCAN without spin–orbit coupling or phonons, as the bare bands' conductivity masses, averaged over each edge's carriers at 300 K", "program": "The DFT code and BoltzTraP2 26.3.1"}, "notes": ["A carrier's mass is the harmonic mean over directions.", "The distance to the next band is the least at one k-point, among the states within 0.1 eV of the edge.", "Spin–orbit coupling on its heavy atoms can change the masses markedly.", "Spin–orbit coupling splits a degenerate valence top, and can make the holes' density-of-states mass lighter.", "The moments are held in their order, which a real crystal may have lost at 300 K. Another order, even of nearly the same energy, can halve or double a heavy mass.", "Values are capped at 50 mₑ. A heavier mass is only rough, and the interpolation's noise can make it far too light.", "The remaining notes are on the crystal's structure and ground state.", "Nearly all the compounds of Ra from which the hull is built are copies of like elements' compounds, so a missing competing phase is likelier than usual.", "r²SCAN can choose the wrong magnetic order, or give one to a crystal that really has none."], "caution": "Some of these results are doubtful; see the notes after them.", "values": {"electron_mass_mₑ": 21, "electron_masses_by_direction_mₑ": {"in the ab plane": 15, "along c": "over 50"}, "electron_density_of_states_mass_mₑ": 14, "effective_density_of_conduction_states_at_300_K_per_cm3": 1.3e+21, "distance_to_the_next_conduction_band_of_its_spin_eV": 0.0, "hole_mass_mₑ": 16, "hole_masses_by_direction_mₑ": {"in the ab plane": 11, "along c": "over 50"}, "hole_density_of_states_mass_mₑ": 15, "effective_density_of_valence_states_at_300_K_per_cm3": 1.5e+21, "distance_to_the_next_valence_band_of_its_spin_eV": 0.0}, "structure": {"cell": {"a": 6.242, "c": 11.637}, "sites": [["Ag", "4d", 0, 0.5, 0], ["Ra", "4a", 0, 0, 0.25], ["F", "16l", 0.1713, 0.6713, 0.1234]], "relaxed_in": "r²SCAN", "starting_structure": "a guess, made by putting other elements into another crystal's structure, with its cell estimated from like compounds, by learned potentials and a fit to DFT's volumes"}, "ground_state": {"method": "r²SCAN", "program": "dft", "energy_above_hull_meV_per_atom": 8, "magnetic_order": "antiferromagnetic"}, "notes_on_the_results": {"notes": ["Electrons: 15.2 mₑ in the ab plane and 97 along c, with a harmonic mean of 21.1. Their density-of-states mass, with all bands and valleys, is 14.1 mₑ. Two bands of one spin meet at the edge, to within 5 meV.", "Holes: 11.0 mₑ in the ab plane and over 1300 along c, with a harmonic mean of 16.5. Their density-of-states mass, with all bands and valleys, is 15.4 mₑ. Two bands of one spin meet at the edge, to within 5 meV.", "The gap of these bands, 1.30 eV, is well under HSE06's, 3.02, so their edges may be other states than the real ones, or have other shapes.", "The magnetic cell is twice as large as the crystal's primitive cell. That folds the bands, so the next band can be the same one, brought from another wavevector.", "The remaining notes are on the crystal's structure and ground state.", "Without a U, the gap in r²SCAN of a compound with moments on an open d shell can be several times too narrow."], "on_the_method": {"known_error": "We have no test on magnets or on bands as narrow as its electrons' and holes', whose masses depend strongly on the functional, and whose real carriers often hop as small polarons."}}, "run_times": {"this_property": ["r²SCAN single point with band energies, 4 runs (24 atoms, 100 k-points, spin-polarised): from 31 s (bands at 68 k-points) to 12 min (bands at 320 k-points) on 16 vCPUs, summing to 19 min.", "BoltzTraP2, band interpolation and Boltzmann transport (24 atoms, 8 bands, 52 irreducible k-points): 3 s on 4 vCPUs (AMD EPYC).", "Together these used 5.2 vCPU-hours."]}}